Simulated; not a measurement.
{"material": "P6₃/mmc NiAs(10-10) on F-43m CdSe(110)", "family": "metals on semiconductors and insulators", "design": {"substrate": "CdSe F-43m", "film": "NiAs", "fit": 1}, "method": "One abrupt interface between two stoichiometric slabs in vacuum, at 0 K, with the film strained to the substrate. Indices are on the axes of each space group's standard setting. Each crystal was relaxed beforehand in r²SCAN+rVV10 in VASP. The learned potential PET-MAD ranked its faces and endings, and with D3 chose the arrangement, and but for magnetic metals and some other magnets set the film's thinning and inner displacements and each slab's far face, which DFT holds as they are. r²SCAN+rVV10 in our DFT code (PAW, 480 eV, dipole correction) relaxed up to 6 Å on each side of the interface, and the same atoms of each slab alone, for up to three pairs of endings. The values are those of the pair with the highest work of separation less the cost of its two cuts, which is the potential's less what the bare slabs gain in DFT. Band edges are those of the unstrained bulk crystals in HSE06, plus any spin–orbit shift from r²SCAN in VASP, lined up by the atoms' potentials in each slab's middle, and followed to the interface along any field there.", "check_against_measurements": {"summary": "The barriers were compared with published measurements on 249 pairs, whatever face was measured and with a pair's two barriers related by its measured gap, and were 0.45 eV off for electrons and 0.53 for holes (root mean square), with the largest misses on wide gaps. Their differences between two substrates under one metal beat predicting none, though for electrons only narrowly without the gaps of over 5 eV, but those between two metals on one substrate didn't: they were 0.44 eV off against 0.38, though 70% of those measured at 0.2 eV or more had the right sign. The works were compared with those of 62 pairs, mostly from liquid drops on ceramics or glass and then raised by 28% (the median by which the solid metals' calculated surface energies exceed their liquids' measured surface tensions), and were 0.76 J/m² too high on average, most of all on nitrides, SiC and diamond, and their differences were worse than predicting none (1.04 against 0.54 J/m²). The dipole is unchecked. Where two metals' barriers were calculated to differ by 0.65 eV or more, the measured difference was typically a third of that, so a ranking of metals is the calculation's, and may not hold in real contacts. The 25 electron barriers that were calculated at 0.6 eV or less, with 1.5 eV or more for holes, were 0.5 eV too low on average. About a fifth of the library was added after this comparison: most of its magnets, ordered alloys and semimetals, every crystal of over 24 atoms, and those with Pr, Nd or a noble gas. Eleven electron barriers with those metals, seven of them Cr's, were then 0.77 eV off, or 0.43 without Cr on BN, which was 2.2 eV too low. Three more were stopped unfinished.", "properties": {"electron barrier": {"bar": "missed, with an error in a change of substrate of 0.63 eV, against a bar of 0.40 and 1.31 for predicting no change", "least_change_taken_as_resolved": "0.65 eV"}, "hole barrier": {"bar": "missed, with an error in a change of substrate of 0.80 eV, against a bar of 0.40 and 1.71 for predicting no change", "least_change_taken_as_resolved": "0.8 eV"}}, "failed": {"a barrier's change between two metals on one substrate": "an error of 0.44 eV, against a bar of 0.40 and 0.38 for predicting no change", "work of separation": "an error in a change of 1.04 J/m², against a bar of 0.45 and 0.54 for predicting no change"}}, "known_limit": "Against measurements of liquid metals on crystals with a gap, this method's works of separation did worse than predicting no change. They are those of ideal, clean faces, and can be many times the measured ones, above all on diamond, SiC and nitrides. Our DFT code often warns that a k-mesh, which is shifted off Γ, lacks the crystal's symmetry. For 107 bulk crystals with that warning, the HSE06 gaps were within 0.1 eV of VASP's. Its effect on the slabs is untested.", "warnings": ["Nothing tests how far the two crystals would react in time, or whether this interface could be grown. Other faces, endings or oxygen contents can give very different values."], "caution": "Some of these results are doubtful; see the notes after them.", "substrate": {"formula": "CdSe", "space_group": "F-43m", "lattice_lengths_A": [6.111, 6.111, 6.111], "face": "(110)", "cells_in_the_ending": 1, "outer_planes_before_relaxing": "CdSe, CdSe at 2.2 Å", "on_the_relaxed_bare_face": "each element's outermost atom lies at a depth of 0.0 Å for Se and 0.7 Å for Cd", "hse06_gap_eV": 1.39, "r2scan_rvv10_gap_without_spin_orbit_coupling_eV": 1.01, "spin_orbit_coupling_included": true, "bare_ionisation_energy_eV": 6.18, "bare_electron_affinity_eV": 4.79}, "film": {"formula": "NiAs", "space_group": "P6_3/mmc", "lattice_lengths_A": [3.593, 3.593, 4.999], "face": "(10-10)", "cells_in_the_ending": 1, "outer_planes_before_relaxing": "As, Ni₂ at 1.0 Å, As at 2.1 Å", "on_the_relaxed_bare_face": "each element's outermost atom lies at a depth of 0.0 Å for As and 1.1 Å for Ni", "note": "The lattice lengths are the unstrained crystal's, and the bare levels the strained film's.", "bare_work_function_eV": 5.1}, "fit": "3 cells of NiAs(10-10) on 2 of CdSe(110), with [1-21-3] along [001], in 52.8 Å² and 92 atoms; the film is strained by −0.2% and −1.8% in the plane and +1.2% along its normal", "values": {"electron_barrier_eV": 0.13, "hole_barrier_eV": 1.26, "work_of_separation_J_per_m2": 0.53, "shortest_distance_across_A": 2.46, "interface_dipole_eV": 0.18}, "standard_errors": {"electron_barrier_eV": 0.2, "hole_barrier_eV": 0.2, "interface_dipole_eV": 0.2}, "definitions": {"electron_barrier_eV": "The substrate's conduction edge less the Fermi level.", "hole_barrier_eV": "The Fermi level less the substrate's valence edge.", "work_of_separation_J_per_m2": "The energy to part the interface into two relaxed slabs, with the film still strained.", "shortest_distance_across_A": "The shortest distance between an atom of the substrate and one of the film.", "interface_dipole_eV": "How far joining raises the film's levels against the substrate's, from where a common vacuum level puts them.", "standard_errors": "Rough allowances for tied endings, a field in a slab, charge in r²SCAN's bands or a semimetal's gap on the k-mesh. They aren't statistical, and leave out the method's own error."}, "search": ["the learned potential PET-MAD, with D3's dispersion, relaxed 32 placings, and has a work of separation of 0.64 J/m² for this one", "CdSe ends, before relaxing and in one cell of its face, in CdSe, CdSe at 2.2 Å", "NiAs ends, before relaxing and in one cell of its face, in As, Ni₂ at 1.0 Å, As at 2.1 Å"], "other_endings": [], "bonding": "shortest distance across 2.46 Å (As–Se, the film's atom first); contacts within 1.17 times their covalent radii and 0.7 Å of both atoms' shortest: As–Se 1.9 per nm² at 2.46 Å, Ni–Cd 3.8 per nm² at 2.63–3.03 Å, As–Cd 3.8 per nm² at 2.75–3.07 Å", "structure": {"cell_A": [[0.0, 6.111, 0.0], [-8.642, 0.0, 0.0], [0.0, 0.0, 48.0]], "symbols": "Cd Se Cd Se Cd Se Cd Se Cd Se Cd Se Cd Se Cd Se Cd Se Cd Se Cd Se Cd Se Cd Se Cd Se Cd Se Cd Se Cd Se Cd Se Cd Se Cd Se Cd Se Cd Se As Ni Ni As As Ni Ni As As Ni Ni As As Ni Ni As As Ni Ni As As Ni Ni As As Ni Ni As As Ni Ni As As Ni Ni As As Ni Ni As As Ni Ni As As Ni Ni As", "substrate_atoms": 44, "positions_from_the_learned_potential_A": [[-4.32, 0.48, 7.29], [-2.15, 1.69, 6.56], [-2.16, 3.07, 8.78], [-4.32, 4.6, 8.95], [-4.32, 0.04, 11.11], [-2.16, 1.57, 11.02], [-2.16, 3.06, 13.22], [-4.32, 4.58, 13.22], [-4.32, 0.0, 15.38], [-2.16, 1.53, 15.38], [-2.16, 3.06, 17.54], [-4.32, 4.58, 17.54], [-4.32, 0.0, 19.7], [-2.16, 1.53, 19.7], [-2.16, 3.06, 21.86], [-4.32, 4.58, 21.86], [-4.35, 0.11, 23.92], [-2.09, 1.48, 23.99], [-1.98, 3.02, 26.12], [-4.24, 4.4, 25.86], [-3.71, 6.03, 27.74], [-2.12, 1.85, 28.47], [-8.64, 0.48, 7.29], [-6.48, 1.69, 6.56], [-6.48, 3.07, 8.78], [-8.64, 4.6, 8.95], [-8.64, 0.04, 11.11], [-6.48, 1.57, 11.02], [-6.48, 3.06, 13.22], [0.0, 4.58, 13.22], [0.0, 0.0, 15.38], [-6.48, 1.53, 15.38], [-6.48, 3.06, 17.54], [0.0, 4.58, 17.54], [0.0, 0.0, 19.7], [-6.48, 1.53, 19.7], [-6.48, 3.06, 21.86], [0.0, 4.58, 21.86], [-8.57, 6.05, 24.04], [-6.51, 1.6, 24.08], [-6.54, 3.19, 26.28], [-8.64, 4.74, 26.36], [-0.02, 0.14, 28.7], [-6.2, 1.08, 27.9], [-8.46, 0.37, 41.44], [-1.95, 0.4, 40.35], [-0.56, 2.37, 40.36], [-1.26, 4.44, 39.51], [-1.25, 1.39, 38.36], [-3.42, 1.38, 37.36], [-1.97, 3.43, 37.36], [-8.46, 3.43, 36.3], [-8.46, 0.37, 35.29], [-1.97, 0.36, 34.27], [-0.54, 2.39, 34.23], [-1.26, 4.42, 33.21], [-1.31, 1.31, 32.18], [-0.62, 5.44, 31.17], [-7.82, 1.44, 31.26], [-8.3, 3.57, 30.06], [-2.7, 2.4, 41.44], [-4.84, 2.44, 40.35], [-3.44, 4.41, 40.36], [-4.14, 0.37, 39.51], [-4.13, 3.43, 38.36], [-6.3, 3.42, 37.36], [-4.85, 5.47, 37.36], [-2.69, 5.46, 36.3], [-2.69, 2.41, 35.29], [-4.85, 2.41, 34.26], [-3.43, 4.44, 34.2], [-4.1, 0.43, 33.21], [-4.06, 3.45, 32.08], [-3.37, 1.31, 31.08], [-1.82, 3.32, 31.17], [-2.83, 5.21, 30.18], [-5.58, 4.44, 41.44], [-7.72, 4.48, 40.35], [-6.32, 0.34, 40.36], [-7.02, 2.41, 39.51], [-7.02, 5.46, 38.36], [-0.54, 5.46, 37.36], [-7.73, 1.39, 37.36], [-5.57, 1.39, 36.3], [-5.58, 4.44, 35.29], [-7.74, 4.45, 34.26], [-6.29, 0.37, 34.24], [-7.01, 2.42, 33.26], [-7.1, 5.43, 32.12], [-6.29, 3.41, 31.24], [-4.9, 5.5, 31.27], [-5.66, 1.41, 30.25]], "relaxed_positions_A": [[-4.32, 0.48, 7.29], [-2.15, 1.69, 6.56], [-2.16, 3.07, 8.78], [-4.32, 4.6, 8.95], [-4.32, 0.04, 11.11], [-2.16, 1.57, 11.02], [-2.16, 3.06, 13.22], [-4.32, 4.58, 13.22], [-4.32, 0.0, 15.38], [-2.16, 1.53, 15.38], [-2.16, 3.06, 17.54], [-4.32, 4.58, 17.54], [-4.32, 0.0, 19.7], [-2.16, 1.53, 19.7], [-2.16, 3.06, 21.86], [-4.32, 4.58, 21.86], [-4.37, 0.1, 23.94], [-2.12, 1.47, 23.99], [-2.02, 3.0, 26.13], [-4.28, 4.39, 25.88], [-3.78, 6.04, 27.76], [-2.19, 1.86, 28.5], [-8.64, 0.48, 7.29], [-6.48, 1.69, 6.56], [-6.48, 3.07, 8.78], [-8.64, 4.6, 8.95], [-8.64, 0.04, 11.11], [-6.48, 1.57, 11.02], [-6.48, 3.06, 13.22], [0.0, 4.58, 13.22], [0.0, 0.0, 15.38], [-6.48, 1.53, 15.38], [-6.48, 3.06, 17.54], [0.0, 4.58, 17.54], [0.0, 0.0, 19.7], [-6.48, 1.53, 19.7], [-6.48, 3.06, 21.86], [0.0, 4.58, 21.86], [-8.6, 6.04, 24.06], [-6.53, 1.59, 24.07], [-6.58, 3.16, 26.28], [-8.68, 4.72, 26.36], [-0.1, 0.14, 28.72], [-6.28, 1.06, 27.93], [-8.45, 0.37, 41.49], [-1.95, 0.4, 40.4], [-0.55, 2.37, 40.4], [-1.25, 4.44, 39.56], [-1.25, 1.39, 38.41], [-3.41, 1.38, 37.41], [-1.96, 3.43, 37.41], [-8.45, 3.43, 36.35], [-8.45, 0.37, 35.34], [-1.97, 0.36, 34.32], [-0.53, 2.4, 34.29], [-1.24, 4.43, 33.26], [-1.29, 1.32, 32.24], [-0.66, 5.46, 31.16], [-7.8, 1.42, 31.3], [-8.32, 3.56, 30.13], [-2.69, 2.4, 41.49], [-4.83, 2.44, 40.4], [-3.43, 4.41, 40.4], [-4.13, 0.37, 39.56], [-4.13, 3.43, 38.41], [-6.29, 3.42, 37.41], [-4.85, 5.47, 37.41], [-2.69, 5.46, 36.35], [-2.69, 2.41, 35.34], [-4.85, 2.41, 34.32], [-3.41, 4.43, 34.23], [-4.1, 0.41, 33.25], [-4.08, 3.44, 32.12], [-3.35, 1.3, 31.12], [-1.85, 3.33, 31.25], [-2.84, 5.18, 30.2], [-5.57, 4.44, 41.49], [-7.71, 4.48, 40.4], [-6.31, 0.34, 40.4], [-7.01, 2.41, 39.56], [-7.01, 5.46, 38.41], [-0.53, 5.46, 37.41], [-7.73, 1.39, 37.41], [-5.57, 1.39, 36.35], [-5.57, 4.44, 35.34], [-7.74, 4.45, 34.31], [-6.29, 0.37, 34.27], [-7.01, 2.42, 33.3], [-7.11, 5.42, 32.14], [-6.3, 3.41, 31.29], [-4.92, 5.52, 31.3], [-5.62, 1.44, 30.28]], "largest_force_eV_per_A": 0.079}, "notes_on_the_results": {"warnings": ["The Fermi level has reached r²SCAN's own conduction band, whose carriers hold it back, so the barriers are less sure. The edges are read just behind the relaxed atoms."]}, "run_times": ["structure search with the learned potential PET-MAD and D3 (92 atoms): 173 s on 16 vCPUs (AMD EPYC).", "r²SCAN+rVV10 potentials and edges of a bulk crystal in our DFT code (2 atoms): 6 s on 16 vCPUs (Intel Xeon).", "HSE06 band edges of a bulk crystal in our DFT code (2 atoms): 11 s on 16 vCPUs (Intel Xeon).", "r²SCAN+rVV10 relaxation of a slab in our DFT code, 3 runs (44 to 92 atoms): 25 to 423 s each on 16 vCPUs (AMD EPYC).", "r²SCAN+rVV10 single point of a slab in our DFT code, 3 runs (44 to 92 atoms): 32 to 356 s each on 16 vCPUs (AMD EPYC)."]}